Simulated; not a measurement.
{"formula": "InAsS3", "space_group": "Pnma", "property": "infrared spectrum", "method": {"name": "r²SCAN+rVV10, from the harmonic vibrations at Γ and the Born charges, with the response to a field in r²SCAN", "program": "dft", "known_error": "In our tests of r²SCAN on 200 measured infrared and Raman lines of 41 crystals, half of the frequencies were within 1.6% and nine in ten within 7%, soft ones worst, but no intensity was compared with a measurement."}, "notes": ["By symmetry, the optical modes are 10Ag + 5B1g + 10B2g + 5B3g, seen in Raman spectra alone; 9B1u + 4B2u + 9B3u, seen in infrared spectra alone; and 5Au, seen in neither.", "Only a few kinds of bond are examined in naming a mode's motion, so it may also stretch others.", "The lines are at their harmonic, transverse frequencies. Stability away from Γ wasn't calculated. Intensities are areas, averaged over directions and for a mole of the formula as it's written. A relative one has the largest as 100, and is null where symmetry forbids the line. Brackets give the direction of the field that is absorbed. Only the main shares of the kinetic energy are given.", "The remaining notes are on the crystal's structure and ground state.", "The gap in r²SCAN+rVV10 is typically 20 to 30% too narrow, by our tests."], "structure": {"cell": {"a": 9.501, "b": 3.68, "c": 13.216}, "sites": [["In", "4c", 0.1467, 0.25, 0.0414], ["As", "4c", 0.0479, 0.25, 0.634], ["S", "4c", 0.0011, 0.25, 0.8794], ["S", "4c", 0.1583, 0.25, 0.4807], ["S", "4c", 0.3162, 0.25, 0.2001]], "relaxed_in": "r²SCAN+rVV10", "starting_structure": "a guess, made by putting other elements into another crystal's structure, and relaxing or resizing it with learned potentials"}, "values": {"infrared_active_lines": 22, "strongest_line_cm-1": 153, "its_intensity_km_per_mol": 820, "total_intensity_km_per_mol": 2228, "highest_polar_longitudinal_frequency_cm-1": 366, "lines": [{"frequency_cm-1": 23, "symmetry": "B1u (∥ c)", "relative_intensity": 0, "raman_active": false, "kinetic_energy": "In 34%, S 33%, As 32%"}, {"frequency_cm-1": 35, "symmetry": "Au", "relative_intensity": null, "raman_active": false, "kinetic_energy": "In 41%, S 30%, As 29%"}, {"frequency_cm-1": 38, "symmetry": "B3u (∥ a)", "relative_intensity": 0, "raman_active": false, "kinetic_energy": "As 65%, S 31%"}, {"frequency_cm-1": 57, "symmetry": "B1u (∥ c)", "relative_intensity": 3, "raman_active": false, "kinetic_energy": "As 39%, In 36%, S 26%"}, {"frequency_cm-1": 59, "symmetry": "B2g", "relative_intensity": null, "raman_active": true, "kinetic_energy": "In 77%, S 22%"}, {"frequency_cm-1": 64, "symmetry": "B3u (∥ a)", "relative_intensity": 0, "raman_active": false, "kinetic_energy": "In 71%, S 23%"}, {"frequency_cm-1": 65, "symmetry": "Ag", "relative_intensity": null, "raman_active": true, "kinetic_energy": "In 67%, As 20%"}, {"frequency_cm-1": 66, "symmetry": "B1g", "relative_intensity": null, "raman_active": true, "kinetic_energy": "As 61%, In 21%, S 18%"}, {"frequency_cm-1": 68, "symmetry": "B3g", "relative_intensity": null, "raman_active": true, "kinetic_energy": "As 73%, S 16%"}, {"frequency_cm-1": 73, "symmetry": "Au", "relative_intensity": null, "raman_active": false, "kinetic_energy": "In 40%, As 37%, S 23%"}, {"frequency_cm-1": 73, "symmetry": "Ag", "relative_intensity": null, "raman_active": true, "kinetic_energy": "As 49%, S 35%, In 16%"}, {"frequency_cm-1": 73, "symmetry": "B2g", "relative_intensity": null, "raman_active": true, "kinetic_energy": "As 65%, S 32%"}, {"frequency_cm-1": 79, "symmetry": "B2u (∥ b)", "relative_intensity": 0, "raman_active": false, "kinetic_energy": "As 42%, In 39%, S 19%"}, {"frequency_cm-1": 82, "symmetry": "B3g", "relative_intensity": null, "raman_active": true, "kinetic_energy": "In 74%"}, {"frequency_cm-1": 83, "symmetry": "B1g", "relative_intensity": null, "raman_active": true, "kinetic_energy": "In 64%, As 25%"}, {"frequency_cm-1": 86, "symmetry": "Ag", "relative_intensity": null, "raman_active": true, "kinetic_energy": "As 53%, S 27%, In 21%"}, {"frequency_cm-1": 99, "symmetry": "B2g", "relative_intensity": null, "raman_active": true, "kinetic_energy": "As 60%, S 27%"}, {"frequency_cm-1": 140, "symmetry": "B3u (∥ a)", "relative_intensity": 12, "raman_active": false, "kinetic_energy": "In 42%, As 32%, S 25%"}, {"frequency_cm-1": 141, "symmetry": "B1u (∥ c)", "relative_intensity": 0, "raman_active": false, "kinetic_energy": "In 44%, As 30%, S 26%"}, {"frequency_cm-1": 153, "symmetry": "B2u (∥ b)", "relative_intensity": 100, "raman_active": false, "kinetic_energy": "S 69%, As 29%"}, {"frequency_cm-1": 153, "symmetry": "Au", "relative_intensity": null, "raman_active": false, "kinetic_energy": "S 69%, As 31%"}, {"frequency_cm-1": 166, "symmetry": "B2g", "relative_intensity": null, "raman_active": true, "kinetic_energy": "In 69%, S 18%"}, {"frequency_cm-1": 167, "symmetry": "Ag", "relative_intensity": null, "raman_active": true, "kinetic_energy": "In 61%, As 22%, S 17%"}, {"frequency_cm-1": 176, "symmetry": "Ag", "relative_intensity": null, "raman_active": true, "kinetic_energy": "S 95%"}, {"frequency_cm-1": 176, "symmetry": "B1u (∥ c)", "relative_intensity": 0, "raman_active": false, "kinetic_energy": "S 83%"}, {"frequency_cm-1": 177, "symmetry": "B1g", "relative_intensity": null, "raman_active": true, "kinetic_energy": "S 100%"}, {"frequency_cm-1": 181, "symmetry": "B3g", "relative_intensity": null, "raman_active": true, "kinetic_energy": "S 100%"}, {"frequency_cm-1": 184, "symmetry": "B3u (∥ a)", "relative_intensity": 19, "raman_active": false, "kinetic_energy": "S 90%"}, {"frequency_cm-1": 189, "symmetry": "B2g", "relative_intensity": null, "raman_active": true, "kinetic_energy": "S 93%"}, {"frequency_cm-1": 189, "symmetry": "B2u (∥ b)", "relative_intensity": 36, "raman_active": false, "kinetic_energy": "S 96%", "motion": "stretches As–S"}, {"frequency_cm-1": 194, "symmetry": "Au", "relative_intensity": null, "raman_active": false, "kinetic_energy": "S 97%", "motion": "stretches As–S"}, {"frequency_cm-1": 210, "symmetry": "B3g", "relative_intensity": null, "raman_active": true, "kinetic_energy": "S 85%", "motion": "stretches As–S"}, {"frequency_cm-1": 211, "symmetry": "B1g", "relative_intensity": null, "raman_active": true, "kinetic_energy": "S 84%", "motion": "stretches As–S"}, {"frequency_cm-1": 237, "symmetry": "Au", "relative_intensity": null, "raman_active": false, "kinetic_energy": "S 81%, In 19%"}, {"frequency_cm-1": 240, "symmetry": "B3u (∥ a)", "relative_intensity": 38, "raman_active": false, "kinetic_energy": "S 79%"}, {"frequency_cm-1": 240, "symmetry": "B2u (∥ b)", "relative_intensity": 15, "raman_active": false, "kinetic_energy": "S 83%, In 17%"}, {"frequency_cm-1": 246, "symmetry": "B1u (∥ c)", "relative_intensity": 6, "raman_active": false, "kinetic_energy": "S 77%, In 20%"}, {"frequency_cm-1": 248, "symmetry": "Ag", "relative_intensity": null, "raman_active": true, "kinetic_energy": "S 81%, In 19%"}, {"frequency_cm-1": 249, "symmetry": "B2g", "relative_intensity": null, "raman_active": true, "kinetic_energy": "S 80%, In 19%"}, {"frequency_cm-1": 257, "symmetry": "B3g", "relative_intensity": null, "raman_active": true, "kinetic_energy": "S 85%"}, {"frequency_cm-1": 258, "symmetry": "B1g", "relative_intensity": null, "raman_active": true, "kinetic_energy": "S 86%"}, {"frequency_cm-1": 260, "symmetry": "B3u (∥ a)", "relative_intensity": 0, "raman_active": false, "kinetic_energy": "S 86%"}, {"frequency_cm-1": 271, "symmetry": "B1u (∥ c)", "relative_intensity": 2, "raman_active": false, "kinetic_energy": "S 96%"}, {"frequency_cm-1": 279, "symmetry": "Ag", "relative_intensity": null, "raman_active": true, "kinetic_energy": "S 86%"}, {"frequency_cm-1": 280, "symmetry": "B2g", "relative_intensity": null, "raman_active": true, "kinetic_energy": "S 92%"}, {"frequency_cm-1": 295, "symmetry": "B3u (∥ a)", "relative_intensity": 0, "raman_active": false, "kinetic_energy": "S 90%"}, {"frequency_cm-1": 300, "symmetry": "B1u (∥ c)", "relative_intensity": 13, "raman_active": false, "kinetic_energy": "S 83%, In 17%"}, {"frequency_cm-1": 314, "symmetry": "Ag", "relative_intensity": null, "raman_active": true, "kinetic_energy": "S 90%"}, {"frequency_cm-1": 317, "symmetry": "B1u (∥ c)", "relative_intensity": 16, "raman_active": false, "kinetic_energy": "S 70%, As 29%", "motion": "stretches As–S"}, {"frequency_cm-1": 323, "symmetry": "B2g", "relative_intensity": null, "raman_active": true, "kinetic_energy": "S 86%"}, {"frequency_cm-1": 329, "symmetry": "B3u (∥ a)", "relative_intensity": 2, "raman_active": false, "kinetic_energy": "S 69%, As 25%", "motion": "stretches As–S"}, {"frequency_cm-1": 331, "symmetry": "Ag", "relative_intensity": null, "raman_active": true, "kinetic_energy": "S 75%, As 23%", "motion": "stretches As–S"}, {"frequency_cm-1": 333, "symmetry": "B2g", "relative_intensity": null, "raman_active": true, "kinetic_energy": "S 73%, As 25%", "motion": "stretches As–S"}, {"frequency_cm-1": 339, "symmetry": "Ag", "relative_intensity": null, "raman_active": true, "kinetic_energy": "S 80%, As 18%", "motion": "stretches As–S"}, {"frequency_cm-1": 341, "symmetry": "B2g", "relative_intensity": null, "raman_active": true, "kinetic_energy": "S 78%, As 22%", "motion": "stretches As–S"}, {"frequency_cm-1": 355, "symmetry": "B1u (∥ c)", "relative_intensity": 8, "raman_active": false, "kinetic_energy": "S 74%, As 25%", "motion": "stretches As–S"}, {"frequency_cm-1": 364, "symmetry": "B3u (∥ a)", "relative_intensity": 1, "raman_active": false, "kinetic_energy": "S 73%, As 22%", "motion": "stretches As–S"}]}, "ground_state": {"method": "r²SCAN+rVV10", "program": "dft", "energy_above_hull_meV_per_atom": 43, "magnetic_order": "none"}, "notes_on_the_results": {"notes": ["The Born charges, as means over directions and each element's atoms, are 3.41 for In, 3.00 for As and −2.14 for S. A line's dipole needn't follow from the mean Born charges, since their principal values run from 1.75 to 4.60 for In, from 1.41 to 4.75 for As and from −4.01 to −0.69 for S.", "The remaining notes are on the crystal's structure and ground state.", "An estimate puts this formula's other structure higher. It rests on a stored DFT result in the DFT code's r²SCAN, shifted by a fit to the scale of the DFT code's r²SCAN+rVV10. Only the shift depends on a structure that a learned potential relaxed."]}, "run_times": {"this_property": ["r²SCAN+rVV10 finite-difference Γ-point phonons with their ground state (20 atoms, 60 k-points): 2.5 min on 16 vCPUs (AMD EPYC).", "r²SCAN DFPT permittivity and Born charges with their ground state (20 atoms, 60 k-points, further k-points of its own for the field's response): 2.1 min on 16 vCPUs (AMD EPYC).", "Together these used 74 vCPU-minutes."]}}